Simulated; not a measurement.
{"material": "Pm-3m ScRh₃(111) on Cmc2₁ Al₄CO₄(010)", "family": "metals on semiconductors and insulators", "design": {"substrate": "Al4CO4", "film": "ScRh3", "fit": 1}, "method": "One abrupt interface between two stoichiometric slabs in vacuum, at 0 K, with the film strained to the substrate. Indices are on the axes of each space group's standard setting. Each crystal was relaxed beforehand in r²SCAN+rVV10 in VASP. The learned potential PET-MAD ranked its faces and endings, and with D3 chose the arrangement, and but for magnetic metals and some other magnets set the film's thinning and inner displacements and each slab's far face, which DFT holds as they are. r²SCAN+rVV10 in our DFT code (PAW, 480 eV, dipole correction) relaxed up to 6 Å on each side of the interface, and the same atoms of each slab alone, for up to three pairs of endings. The values are those of the pair with the highest work of separation less the cost of its two cuts, which is the potential's less what the bare slabs gain in DFT. Band edges are those of the unstrained bulk crystals in HSE06, plus any spin–orbit shift from r²SCAN in VASP, lined up by the atoms' potentials in each slab's middle, and followed to the interface along any field there.", "check_against_measurements": {"summary": "The barriers were compared with published measurements on 249 pairs, whatever face was measured and with a pair's two barriers related by its measured gap, and were 0.45 eV off for electrons and 0.53 for holes (root mean square), with the largest misses on wide gaps. Their differences between two substrates under one metal beat predicting none, though for electrons only narrowly without the gaps of over 5 eV, but those between two metals on one substrate didn't: they were 0.44 eV off against 0.38, though 70% of those measured at 0.2 eV or more had the right sign. The works were compared with those of 62 pairs, mostly from liquid drops on ceramics or glass and then raised by 28% (the median by which the solid metals' calculated surface energies exceed their liquids' measured surface tensions), and were 0.76 J/m² too high on average, most of all on nitrides, SiC and diamond, and their differences were worse than predicting none (1.04 against 0.54 J/m²). The dipole is unchecked. Where two metals' barriers were calculated to differ by 0.65 eV or more, the measured difference was typically a third of that, so a ranking of metals is the calculation's, and may not hold in real contacts. The 25 electron barriers that were calculated at 0.6 eV or less, with 1.5 eV or more for holes, were 0.5 eV too low on average. About a fifth of the library was added after this comparison: most of its magnets, ordered alloys and semimetals, every crystal of over 24 atoms, and those with Pr, Nd or a noble gas. Eleven electron barriers with those metals, seven of them Cr's, were then 0.77 eV off, or 0.43 without Cr on BN, which was 2.2 eV too low. Three more were stopped unfinished.", "properties": {"electron barrier": {"bar": "missed, with an error in a change of substrate of 0.63 eV, against a bar of 0.40 and 1.31 for predicting no change", "least_change_taken_as_resolved": "0.65 eV"}, "hole barrier": {"bar": "missed, with an error in a change of substrate of 0.80 eV, against a bar of 0.40 and 1.71 for predicting no change", "least_change_taken_as_resolved": "0.8 eV"}}, "failed": {"a barrier's change between two metals on one substrate": "an error of 0.44 eV, against a bar of 0.40 and 0.38 for predicting no change", "work of separation": "an error in a change of 1.04 J/m², against a bar of 0.45 and 0.54 for predicting no change"}}, "known_limit": "Against measurements of liquid metals on crystals with a gap, this method's works of separation did worse than predicting no change. They are those of ideal, clean faces, and can be many times the measured ones, above all on diamond, SiC and nitrides.", "warnings": ["Nothing tests how far the two crystals would react in time, or whether this interface could be grown. Other faces, endings or oxygen contents can give very different values."], "substrate": {"formula": "Al4CO4", "space_group": "Cmc2_1", "lattice_lengths_A": [5.732, 8.5, 9.073], "face": "(010)", "cells_in_the_ending": 1, "outer_planes_before_relaxing": "O, Al₂C at 1.1 Å, Al at 1.7 Å, AlO₃ at 2.1 Å", "on_the_relaxed_bare_face": "each element's outermost atom lies at a depth of 0.0 Å for O, 0.5 Å for C and 0.8 Å for Al", "hse06_gap_eV": 5.21, "r2scan_rvv10_gap_without_spin_orbit_coupling_eV": 4.27, "spin_orbit_coupling_included": false, "bare_ionisation_energy_eV": 8.25, "bare_electron_affinity_eV": 3.04}, "film": {"formula": "ScRh3", "space_group": "Pm-3m", "lattice_lengths_A": [3.891, 3.891, 3.891], "face": "(111)", "cells_in_the_ending": 1, "outer_planes_before_relaxing": "ScRh₃, ScRh₃ at 2.2 Å", "on_the_relaxed_bare_face": "each element's outermost atom lies at a depth of 0.0 Å for Sc and 0.1 Å for Rh", "note": "The lattice lengths are the unstrained crystal's, and the bare levels the strained film's.", "bare_work_function_eV": 4.36}, "fit": "2 cells of ScRh₃(111) on 1 of Al₄CO₄(010), with [10-1] along [100], in 52.0 Å² and 138 atoms; the film is strained by +4.2% and −4.8% in the plane and +0.5% along its normal", "values": {"electron_barrier_eV": 2.27, "hole_barrier_eV": 2.94, "work_of_separation_J_per_m2": 1.72, "shortest_distance_across_A": 2.07, "interface_dipole_eV": -0.95}, "standard_errors": {}, "definitions": {"electron_barrier_eV": "The substrate's conduction edge less the Fermi level.", "hole_barrier_eV": "The Fermi level less the substrate's valence edge.", "work_of_separation_J_per_m2": "The energy to part the interface into two relaxed slabs, with the film still strained.", "shortest_distance_across_A": "The shortest distance between an atom of the substrate and one of the film.", "interface_dipole_eV": "How far joining raises the film's levels against the substrate's, from where a common vacuum level puts them."}, "search": ["the learned potential PET-MAD, with D3's dispersion, relaxed 32 placings, and has a work of separation of 1.84 J/m² for this one", "Al₄CO₄ ends, before relaxing and in one cell of its face, in O, Al₂C at 1.1 Å, Al at 1.7 Å, AlO₃ at 2.1 Å", "ScRh₃ ends, before relaxing and in one cell of its face, in ScRh₃, ScRh₃ at 2.2 Å"], "other_endings": [], "bonding": "shortest distance across 2.07 Å (Rh–O, the film's atom first); contacts within 1.17 times their covalent radii and 0.7 Å of both atoms' shortest: Rh–O 3.8 per nm² at 2.07–2.37 Å, Rh–C 3.8 per nm² at 2.09–2.17 Å, Sc–O 1.9 per nm² at 2.19 Å, Rh–Al 13.5 per nm² at 2.50–2.76 Å, Sc–C 1.9 per nm² at 2.51 Å, Sc–Al 3.8 per nm² at 3.06–3.15 Å", "structure": {"cell_A": [[5.732, 0.0, 0.0], [0.0, 9.073, 0.0], [0.0, 0.0, 48.0]], "symbols": "O C Al Al Al O O Al O O Al O O Al Al Al O C C O Al Al Al O O Al O O Al O O Al Al Al O C C O Al Al Al O O Al O O Al O O Al Al Al O C C O Al Al Al O O Al O O Al O O Al Al Al O C C O Al Al Al O O Al O O Al O O Al Al Al C O Sc Rh Rh Rh Sc Rh Rh Rh Sc Rh Rh Rh Sc Rh Rh Rh Sc Rh Rh Rh Sc Rh Rh Rh Sc Rh Rh Rh Sc Rh Rh Rh Sc Rh Rh Rh Sc Rh Rh Rh Sc Rh Rh Rh Sc Rh Rh Rh", "substrate_atoms": 90, "positions_from_the_learned_potential_A": [[2.86, 0.69, 7.06], [5.73, 2.74, 7.58], [4.2, 1.73, 7.84], [1.53, 1.73, 7.84], [2.86, 8.58, 8.52], [4.37, 0.25, 8.94], [1.36, 0.25, 8.94], [0.0, 4.03, 8.88], [2.86, 2.65, 8.67], [2.86, 7.09, 9.49], [5.73, 9.03, 9.95], [1.37, 4.74, 9.78], [4.36, 4.73, 9.78], [2.86, 3.7, 10.06], [1.55, 6.36, 10.57], [4.18, 6.36, 10.57], [5.73, 1.39, 11.0], [5.73, 7.39, 10.97], [2.86, 2.95, 11.86], [2.86, 5.92, 11.78], [1.32, 1.9, 12.15], [4.41, 1.9, 12.15], [0.0, 8.34, 12.67], [1.46, 0.3, 12.97], [4.27, 0.3, 12.97], [2.87, 4.53, 13.01], [0.0, 2.71, 13.03], [0.0, 7.24, 14.03], [2.87, 9.06, 14.05], [4.27, 4.84, 14.09], [1.46, 4.84, 14.09], [0.0, 3.8, 14.4], [4.42, 6.43, 14.93], [1.31, 6.43, 14.93], [2.87, 1.41, 15.18], [2.87, 7.48, 15.19], [0.0, 2.94, 16.12], [0.0, 5.94, 16.13], [4.18, 1.9, 16.38], [1.55, 1.9, 16.38], [2.87, 8.34, 16.92], [4.33, 0.3, 17.22], [1.4, 0.3, 17.22], [0.0, 4.53, 17.26], [2.87, 2.71, 17.28], [2.87, 7.24, 18.28], [0.0, 9.06, 18.3], [1.4, 4.84, 18.34], [4.33, 4.84, 18.34], [2.87, 3.8, 18.64], [1.55, 6.43, 19.18], [4.18, 6.43, 19.18], [0.0, 1.41, 19.43], [0.0, 7.48, 19.44], [2.87, 2.94, 20.37], [2.87, 5.94, 20.38], [1.31, 1.9, 20.63], [4.42, 1.9, 20.63], [0.0, 8.34, 21.17], [1.46, 0.3, 21.47], [4.27, 0.3, 21.47], [2.87, 4.53, 21.51], [0.0, 2.71, 21.53], [0.0, 7.24, 22.53], [2.87, 9.06, 22.55], [4.27, 4.84, 22.59], [1.46, 4.84, 22.59], [5.73, 3.8, 22.89], [4.41, 6.44, 23.44], [1.31, 6.44, 23.45], [2.88, 1.38, 23.71], [2.86, 7.5, 23.73], [0.0, 2.87, 24.58], [5.71, 5.93, 24.59], [4.18, 1.86, 24.93], [1.57, 1.86, 24.9], [2.91, 8.33, 25.52], [4.38, 0.31, 25.83], [1.42, 0.29, 25.79], [5.69, 4.47, 25.65], [2.87, 2.68, 25.82], [2.92, 7.19, 26.86], [0.07, 0.21, 27.0], [1.36, 4.82, 26.63], [4.31, 4.79, 26.68], [2.83, 3.81, 27.18], [1.49, 6.38, 27.59], [4.2, 6.24, 27.74], [5.72, 7.58, 28.02], [2.69, 5.22, 28.48], [4.11, 3.52, 40.94], [5.55, 1.27, 40.84], [1.24, 3.54, 40.84], [2.66, 1.27, 40.84], [1.24, 1.95, 38.64], [5.51, 4.2, 38.68], [4.1, 1.93, 38.68], [2.7, 4.2, 38.68], [1.24, 4.87, 36.44], [2.67, 2.61, 36.44], [4.1, 4.87, 36.44], [5.54, 2.61, 36.43], [4.11, 3.25, 34.24], [5.52, 1.04, 34.02], [1.25, 3.22, 34.24], [2.69, 1.05, 34.04], [1.2, 1.6, 31.63], [5.57, 3.87, 32.08], [4.08, 1.76, 31.43], [2.63, 3.89, 32.08], [1.25, 4.21, 29.8], [2.57, 1.99, 29.17], [4.17, 4.08, 29.95], [5.53, 1.95, 29.06], [1.24, 8.06, 40.94], [2.69, 5.8, 40.84], [4.11, 8.07, 40.84], [5.52, 5.8, 40.84], [4.1, 6.48, 38.64], [2.64, 8.74, 38.68], [1.24, 6.47, 38.68], [5.57, 8.74, 38.68], [4.1, 0.34, 36.44], [5.54, 7.14, 36.44], [1.24, 0.34, 36.44], [2.67, 7.14, 36.43], [1.24, 7.88, 34.17], [2.66, 5.54, 34.26], [4.11, 7.85, 34.19], [5.55, 5.54, 34.26], [4.13, 6.18, 32.13], [2.68, 8.49, 31.84], [1.2, 6.18, 32.09], [5.5, 8.46, 31.84], [4.09, 8.84, 29.5], [5.58, 6.46, 29.79], [1.2, 8.78, 29.42], [2.72, 6.62, 30.02]], "relaxed_positions_A": [[2.86, 0.69, 7.06], [5.73, 2.74, 7.58], [4.2, 1.73, 7.84], [1.53, 1.73, 7.84], [2.86, 8.58, 8.52], [4.37, 0.25, 8.94], [1.36, 0.25, 8.94], [0.0, 4.03, 8.88], [2.86, 2.65, 8.67], [2.86, 7.09, 9.49], [5.73, 9.03, 9.95], [1.37, 4.74, 9.78], [4.36, 4.73, 9.78], [2.86, 3.7, 10.06], [1.55, 6.36, 10.57], [4.18, 6.36, 10.57], [5.73, 1.39, 11.0], [5.73, 7.39, 10.97], [2.86, 2.95, 11.86], [2.86, 5.92, 11.78], [1.32, 1.9, 12.15], [4.41, 1.9, 12.15], [0.0, 8.34, 12.67], [1.46, 0.3, 12.97], [4.27, 0.3, 12.97], [2.87, 4.53, 13.01], [0.0, 2.71, 13.03], [0.0, 7.24, 14.03], [2.87, 9.06, 14.05], [4.27, 4.84, 14.09], [1.46, 4.84, 14.09], [0.0, 3.8, 14.4], [4.42, 6.43, 14.93], [1.31, 6.43, 14.93], [2.87, 1.41, 15.18], [2.87, 7.48, 15.19], [0.0, 2.94, 16.12], [0.0, 5.94, 16.13], [4.18, 1.9, 16.38], [1.55, 1.9, 16.38], [2.87, 8.34, 16.92], [4.33, 0.3, 17.22], [1.4, 0.3, 17.22], [0.0, 4.53, 17.26], [2.87, 2.71, 17.28], [2.87, 7.24, 18.28], [0.0, 9.06, 18.3], [1.4, 4.84, 18.34], [4.33, 4.84, 18.34], [2.87, 3.8, 18.64], [1.55, 6.43, 19.18], [4.18, 6.43, 19.18], [0.0, 1.41, 19.43], [0.0, 7.48, 19.44], [2.87, 2.94, 20.37], [2.87, 5.94, 20.38], [1.31, 1.9, 20.63], [4.42, 1.9, 20.63], [0.0, 8.34, 21.17], [1.46, 0.3, 21.47], [4.27, 0.3, 21.47], [2.87, 4.53, 21.51], [0.0, 2.71, 21.53], [0.0, 7.24, 22.53], [2.87, 9.06, 22.55], [4.27, 4.84, 22.59], [1.46, 4.84, 22.59], [5.73, 3.8, 22.88], [4.41, 6.44, 23.43], [1.31, 6.44, 23.44], [2.88, 1.38, 23.72], [2.87, 7.5, 23.74], [0.0, 2.87, 24.57], [5.72, 5.93, 24.6], [4.18, 1.86, 24.93], [1.56, 1.87, 24.91], [2.91, 8.34, 25.51], [4.37, 0.32, 25.85], [1.42, 0.3, 25.81], [5.69, 4.46, 25.65], [2.87, 2.68, 25.83], [2.9, 7.19, 26.86], [0.07, 0.24, 27.02], [1.34, 4.81, 26.67], [4.31, 4.79, 26.69], [2.83, 3.82, 27.17], [1.48, 6.38, 27.59], [4.19, 6.26, 27.73], [5.72, 7.59, 28.07], [2.71, 5.23, 28.5], [4.1, 3.52, 40.95], [5.55, 1.27, 40.86], [1.23, 3.54, 40.85], [2.65, 1.27, 40.86], [1.23, 1.95, 38.65], [5.5, 4.2, 38.69], [4.1, 1.93, 38.69], [2.69, 4.2, 38.69], [1.23, 4.88, 36.45], [2.66, 2.61, 36.45], [4.1, 4.88, 36.45], [5.53, 2.61, 36.45], [4.1, 3.26, 34.26], [5.51, 1.06, 34.01], [1.24, 3.21, 34.24], [2.68, 1.05, 34.03], [1.19, 1.62, 31.64], [5.55, 3.92, 32.09], [4.07, 1.77, 31.5], [2.64, 3.92, 32.09], [1.25, 4.19, 29.78], [2.55, 1.99, 29.2], [4.17, 4.04, 29.94], [5.49, 1.95, 29.05], [1.24, 8.06, 40.95], [2.68, 5.8, 40.86], [4.1, 8.07, 40.85], [5.52, 5.8, 40.86], [4.1, 6.48, 38.65], [2.64, 8.74, 38.69], [1.23, 6.47, 38.69], [5.56, 8.74, 38.69], [4.1, 0.34, 36.45], [5.53, 7.14, 36.45], [1.23, 0.34, 36.45], [2.67, 7.14, 36.45], [1.23, 7.89, 34.18], [2.65, 5.56, 34.27], [4.1, 7.85, 34.21], [5.55, 5.55, 34.28], [4.12, 6.22, 32.15], [2.69, 8.52, 31.85], [1.2, 6.19, 32.09], [5.52, 8.48, 31.84], [4.11, 8.84, 29.53], [5.57, 6.43, 29.8], [1.18, 8.75, 29.45], [2.72, 6.61, 30.05]], "largest_force_eV_per_A": 0.019}, "run_times": ["structure search with the learned potential PET-MAD and D3 (138 atoms): 273 s on 16 vCPUs (Intel Xeon).", "r²SCAN+rVV10 potentials and edges of a bulk crystal in our DFT code (18 atoms): 7 s on 16 vCPUs (AMD EPYC).", "HSE06 band edges of a bulk crystal in our DFT code (18 atoms): 10 s on 16 vCPUs (AMD EPYC).", "r²SCAN+rVV10 relaxation of a slab in our DFT code, 3 runs (48 to 138 atoms): 82 to 339 s each on 16 vCPUs (AMD EPYC, Intel Xeon).", "r²SCAN+rVV10 single point of a slab in our DFT code, 3 runs (48 to 138 atoms): 42 to 218 s each on 16 vCPUs (AMD EPYC)."]}